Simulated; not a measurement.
{"material": "Fm-3m PbS(100) on I-43m Li₃NbO₄(100)", "family": "junctions of semiconductors and insulators", "design": {"substrate": "Li3NbO4", "film": "PbS", "fit": 1}, "method": "One abrupt interface between two stoichiometric slabs in vacuum, at 0 K, with the film strained to the substrate. Indices are on the axes of each space group's standard setting. Each crystal was relaxed beforehand in r²SCAN+rVV10 in VASP. The learned potential PET-MAD ranked its faces and endings, and with D3 chose the arrangement, and but for magnetic metals and some other magnets set the film's thinning and inner displacements and each slab's far face, which DFT holds as they are. r²SCAN+rVV10 in our DFT code (PAW, 480 eV, dipole correction) relaxed up to 6 Å on each side of the interface, and the same atoms of each slab alone, for up to three pairs of endings. The values are those of the pair with the highest work of separation less the cost of its two cuts, which is the potential's less what the bare slabs gain in DFT. Band edges are those of the unstrained bulk crystals in HSE06, plus any spin–orbit shift, lined up by the atoms' potentials in each slab's middle, and followed to the interface along any field there. The spin–orbit shifts of PbS are HSE06's own, on that build. They're how far the whole zone's edges move, against the mean potential, when the coupling is turned on. The spin–orbit shifts of Li₃NbO₄ are from r²SCAN in VASP.", "check_against_measurements": {"summary": "The valence offsets were compared with published measurements on 103 pairs, whatever face was measured, and the conduction offsets on 40, many of them derived from measured gaps. They were 0.91 and 0.93 eV off (root mean square). Half of the valence offsets were within 0.38 eV, but 19 missed by over 1 eV, and the worst by 3.9 eV. Sorted afterwards, those with a face that is said to be made neutral by a partly filled plane, or with a warning of a field, did no better than predicting no change, and those with a gap of over 6 eV were about 1.2 eV off. The work and the dipole are unchecked. About a fifth of the library was added after this comparison: most of its magnets, ordered alloys and semimetals, every crystal of over 24 atoms, and those with Pr, Nd or a noble gas.", "properties": {"valence offset": {"bar": "missed, with a mean error in a change of 0.92 eV, against a bar of 0.35 and 1.76 for predicting no change", "least_change_taken_as_resolved": "0.95 eV"}, "conduction offset": {"bar": "missed, with a mean error in a change of 0.70 eV, against a bar of 0.35 and 1.42 for predicting no change", "least_change_taken_as_resolved": "0.95 eV"}}}, "known_limit": "Our DFT code often warns that a k-mesh, which is shifted off Γ, lacks the crystal's symmetry. For 107 bulk crystals with that warning, the HSE06 gaps were within 0.1 eV of VASP's. Its effect on the slabs is untested.", "warnings": ["Only those faces of Li₃NbO₄ that have small cells were tried, so it may have one of lower energy.", "Nothing tests how far the two crystals would react in time, or whether this interface could be grown. Other faces, endings or oxygen contents can give very different values."], "caution": "Some of these results are doubtful; see the notes after them.", "substrate": {"formula": "Li3NbO4", "space_group": "I-43m", "lattice_lengths_A": [8.359, 8.359, 8.359], "face": "(100)", "cells_in_the_ending": 1, "outer_planes_before_relaxing": "Li₆Nb₂O₈, Li₆Nb₂O₈ at 2.3 Å", "on_the_relaxed_bare_face": "each element's outermost atom lies at a depth of 0.0 Å for O, 0.1 Å for Li and 0.4 Å for Nb", "hse06_gap_eV": 5.48, "r2scan_rvv10_gap_without_spin_orbit_coupling_eV": 4.44, "spin_orbit_coupling_included": true, "bare_ionisation_energy_eV": 7.31, "bare_electron_affinity_eV": 1.83}, "film": {"formula": "PbS", "space_group": "Fm-3m", "lattice_lengths_A": [5.944, 5.944, 5.944], "face": "(100)", "cells_in_the_ending": 1, "outer_planes_before_relaxing": "PbS, PbS at 3.0 Å", "on_the_relaxed_bare_face": "each element's outermost atom lies at a depth of 0.0 Å for Pb and 0.1 Å for S", "note": "The lattice lengths are the unstrained crystal's, and the bare levels the strained film's.", "hse06_gap_eV": 0.3, "r2scan_rvv10_gap_without_spin_orbit_coupling_eV": 0.59, "spin_orbit_coupling_included": true, "bare_ionisation_energy_eV": 4.37, "bare_electron_affinity_eV": 4.06}, "fit": "4 cells of PbS(100) on 1 of Li₃NbO₄(100), with [01-1] along [001], in 69.9 Å² and 224 atoms; the film is strained by −0.6% and −0.6% in the plane and +0.4% along its normal", "values": {"valence_offset_eV": 2.73, "conduction_offset_eV": -2.45, "work_of_separation_J_per_m2": 0.49, "shortest_distance_across_A": 2.72, "interface_dipole_eV": -0.22, "alignment": "straddling (type I), with the lower conduction edge in PbS and the higher valence edge in PbS"}, "standard_errors": {}, "definitions": {"valence_offset_eV": "The film's valence edge less the substrate's.", "conduction_offset_eV": "The film's conduction edge less the substrate's.", "work_of_separation_J_per_m2": "The energy to part the interface into two relaxed slabs, with the film still strained.", "shortest_distance_across_A": "The shortest distance between an atom of the substrate and one of the film.", "interface_dipole_eV": "How far joining raises the film's levels against the substrate's, from where a common vacuum level puts them."}, "search": ["the learned potential PET-MAD, with D3's dispersion, relaxed 32 placings, and has a work of separation of 0.56 J/m² for this one", "Li₃NbO₄ ends, before relaxing and in one cell of its face, in Li₆Nb₂O₈, Li₆Nb₂O₈ at 2.3 Å", "PbS ends, before relaxing and in one cell of its face, in PbS, PbS at 3.0 Å"], "other_endings": [], "bonding": "shortest distance across 2.72 Å (S–Li, the film's atom first); contacts within 1.17 times their covalent radii and 0.7 Å of both atoms' shortest: S–Li 4.3 per nm² at 2.72–2.73 Å, Pb–Li 4.3 per nm² at 3.01–3.02 Å, S–Nb 1.4 per nm² at 3.02 Å, Pb–Nb 1.4 per nm² at 3.24 Å", "structure": {"cell_A": [[8.359, 0.0, 0.0], [0.0, 8.359, 0.0], [0.0, 0.0, 56.0]], "symbols": "Li Li O O Li Li Li Li O O O O O O Nb Nb Nb Nb O O O O O O Li Li Li Li O O Li Li Li Li O O Li Li Li Li O O O O O O Nb Nb Nb Nb O O O O O O Li Li Li Li O O Li Li Li Li O O Li Li Li Li O O O O O O Nb Nb Nb Nb O O O O O O Li Li Li Li O O Li Li Li Li O O Li Li Li Li O O O O O O Nb Nb Nb Nb O O O O O O Li Li Li Li O O Li Li Li Li O O Li Li Li Li O O O O O O Nb Nb Nb Nb O O O O O O Li Li Li Li O O Li Li Pb S Pb S Pb S Pb S Pb S Pb S Pb S Pb S Pb S Pb S Pb S Pb S Pb S Pb S Pb S Pb S Pb S Pb S Pb S Pb S Pb S Pb S Pb S Pb S Pb S Pb S Pb S Pb S Pb S Pb S Pb S Pb S", "substrate_atoms": 160, "positions_from_the_learned_potential_A": [[7.3, 1.06, 6.78], [1.06, 7.3, 6.79], [3.27, 3.27, 6.68], [5.09, 5.08, 6.66], [7.44, 5.17, 6.76], [0.92, 3.19, 6.77], [5.17, 7.45, 6.76], [3.19, 0.91, 6.76], [1.2, 5.18, 6.73], [7.16, 3.18, 6.73], [5.18, 1.19, 6.73], [3.18, 7.16, 6.73], [7.32, 7.32, 6.91], [1.04, 1.03, 6.91], [5.29, 3.07, 7.0], [3.07, 5.29, 7.0], [1.19, 1.18, 8.76], [7.18, 7.17, 8.76], [3.14, 5.23, 8.85], [5.23, 3.13, 8.85], [3.05, 1.03, 8.92], [5.31, 7.33, 8.92], [7.32, 5.31, 8.92], [1.03, 3.05, 8.91], [5.06, 1.0, 8.94], [3.3, 7.36, 8.94], [7.36, 3.29, 8.93], [1.0, 5.06, 8.93], [7.41, 0.95, 8.98], [0.95, 7.4, 8.98], [3.16, 3.16, 9.1], [5.2, 5.2, 9.11], [3.16, 5.2, 10.87], [5.2, 3.16, 10.87], [7.41, 7.41, 10.9], [0.95, 0.95, 10.9], [3.29, 1.0, 10.95], [5.07, 7.36, 10.95], [1.0, 3.28, 10.95], [7.36, 5.07, 10.96], [5.32, 1.03, 10.98], [3.04, 7.33, 10.98], [1.03, 5.32, 10.98], [7.33, 3.04, 10.98], [3.15, 3.15, 11.08], [5.21, 5.21, 11.08], [1.18, 7.18, 11.12], [7.18, 1.18, 11.12], [5.36, 5.36, 12.95], [3.0, 3.0, 12.95], [7.33, 1.03, 12.99], [1.03, 7.33, 12.99], [7.22, 5.21, 13.09], [1.14, 3.15, 13.09], [3.15, 1.14, 13.09], [5.21, 7.22, 13.09], [0.89, 5.19, 13.11], [7.47, 3.17, 13.11], [3.17, 7.47, 13.11], [5.19, 0.89, 13.11], [3.23, 5.13, 13.17], [5.13, 3.23, 13.17], [7.35, 7.35, 13.24], [1.01, 1.01, 13.24], [7.35, 1.01, 15.01], [1.01, 7.35, 15.01], [3.23, 3.23, 15.08], [5.13, 5.13, 15.08], [7.47, 5.19, 15.14], [0.89, 3.17, 15.14], [5.19, 7.47, 15.14], [3.17, 0.89, 15.14], [1.14, 5.21, 15.15], [7.22, 3.15, 15.15], [5.21, 1.14, 15.15], [3.15, 7.22, 15.15], [7.33, 7.33, 15.26], [1.03, 1.03, 15.26], [5.36, 3.0, 15.3], [3.0, 5.36, 15.3], [1.18, 1.18, 17.13], [7.18, 7.18, 17.13], [3.15, 5.21, 17.17], [5.21, 3.15, 17.17], [3.04, 1.03, 17.27], [5.32, 7.33, 17.27], [7.33, 5.32, 17.27], [1.03, 3.04, 17.27], [5.07, 1.01, 17.29], [3.29, 7.35, 17.29], [7.35, 3.29, 17.29], [1.01, 5.07, 17.29], [7.41, 0.95, 17.35], [0.95, 7.41, 17.35], [3.17, 3.17, 17.42], [5.19, 5.19, 17.42], [3.17, 5.19, 19.19], [5.19, 3.17, 19.19], [7.41, 7.41, 19.26], [0.95, 0.95, 19.26], [3.29, 1.01, 19.31], [5.07, 7.35, 19.31], [1.01, 3.29, 19.31], [7.35, 5.07, 19.31], [5.32, 1.03, 19.33], [3.04, 7.33, 19.33], [1.03, 5.32, 19.33], [7.33, 3.04, 19.33], [3.15, 3.15, 19.44], [5.21, 5.21, 19.44], [1.18, 7.18, 19.48], [7.18, 1.18, 19.48], [5.35, 5.36, 21.3], [3.01, 3.01, 21.3], [7.34, 1.03, 21.35], [1.03, 7.34, 21.35], [7.22, 5.2, 21.44], [1.14, 3.15, 21.46], [3.14, 1.14, 21.46], [5.2, 7.22, 21.44], [0.91, 5.18, 21.46], [7.48, 3.18, 21.47], [3.18, 7.48, 21.47], [5.18, 0.91, 21.46], [3.23, 5.12, 21.54], [5.12, 3.23, 21.54], [7.34, 7.34, 21.52], [1.03, 1.02, 21.55], [7.36, 1.04, 23.31], [1.04, 7.36, 23.32], [3.22, 3.22, 23.48], [5.12, 5.12, 23.43], [7.5, 5.18, 23.43], [0.92, 3.16, 23.51], [5.18, 7.5, 23.44], [3.15, 0.91, 23.5], [1.14, 5.23, 23.49], [7.24, 3.16, 23.52], [5.22, 1.15, 23.5], [3.16, 7.24, 23.52], [7.31, 7.31, 23.52], [1.04, 1.04, 23.67], [5.37, 3.0, 23.68], [2.99, 5.36, 23.68], [1.09, 1.11, 25.54], [7.23, 7.22, 25.36], [3.14, 5.23, 25.54], [5.22, 3.15, 25.53], [2.97, 0.97, 25.77], [5.37, 7.37, 25.68], [7.35, 5.36, 25.69], [1.0, 2.99, 25.72], [5.29, 1.07, 25.91], [3.43, 7.46, 25.45], [7.47, 3.42, 25.45], [1.05, 5.32, 25.91], [7.41, 0.87, 25.79], [0.86, 7.41, 25.78], [3.1, 3.08, 25.47], [5.2, 5.22, 25.87], [5.2, 1.25, 49.34], [3.11, 3.34, 49.29], [3.11, 3.34, 46.51], [5.2, 1.25, 46.55], [5.19, 1.25, 43.4], [3.1, 3.34, 43.4], [3.1, 3.34, 40.41], [5.19, 1.25, 40.41], [5.19, 1.25, 37.43], [3.1, 3.34, 37.43], [3.1, 3.34, 34.45], [5.19, 1.25, 34.45], [5.19, 1.25, 31.35], [3.1, 3.32, 31.3], [3.1, 3.42, 28.48], [5.23, 1.22, 28.6], [1.02, 1.25, 49.34], [7.29, 3.34, 49.29], [7.29, 3.34, 46.51], [1.02, 1.25, 46.55], [1.01, 1.25, 43.4], [7.28, 3.34, 43.4], [7.28, 3.34, 40.41], [1.01, 1.25, 40.41], [1.01, 1.25, 37.43], [7.28, 3.34, 37.43], [7.28, 3.34, 34.45], [1.01, 1.25, 34.45], [1.02, 1.25, 31.37], [7.29, 3.33, 31.29], [7.26, 3.39, 28.47], [1.01, 1.17, 28.56], [5.2, 5.43, 49.34], [3.11, 7.52, 49.29], [3.11, 7.52, 46.51], [5.2, 5.43, 46.55], [5.19, 5.43, 43.4], [3.1, 7.52, 43.4], [3.1, 7.52, 40.41], [5.19, 5.43, 40.41], [5.19, 5.43, 37.43], [3.1, 7.52, 37.43], [3.1, 7.52, 34.45], [5.19, 5.43, 34.45], [5.19, 5.42, 31.35], [3.11, 7.52, 31.29], [3.07, 7.57, 28.44], [5.18, 5.35, 28.58], [1.02, 5.43, 49.34], [7.29, 7.52, 49.29], [7.29, 7.52, 46.51], [1.02, 5.43, 46.55], [1.01, 5.43, 43.4], [7.28, 7.52, 43.4], [7.28, 7.52, 40.41], [1.01, 5.43, 40.41], [1.01, 5.43, 37.43], [7.28, 7.52, 37.43], [7.28, 7.52, 34.45], [1.01, 5.43, 34.45], [1.03, 5.42, 31.35], [7.29, 7.51, 31.34], [7.28, 7.61, 28.57], [1.06, 5.39, 28.6]], "relaxed_positions_A": [[7.3, 1.06, 6.78], [1.06, 7.3, 6.79], [3.27, 3.27, 6.68], [5.09, 5.08, 6.66], [7.44, 5.17, 6.76], [0.92, 3.19, 6.77], [5.17, 7.45, 6.76], [3.19, 0.91, 6.76], [1.2, 5.18, 6.73], [7.16, 3.18, 6.73], [5.18, 1.19, 6.73], [3.18, 7.16, 6.73], [7.32, 7.32, 6.91], [1.04, 1.03, 6.91], [5.29, 3.07, 7.0], [3.07, 5.29, 7.0], [1.19, 1.18, 8.76], [7.18, 7.17, 8.76], [3.14, 5.23, 8.85], [5.23, 3.13, 8.85], [3.05, 1.03, 8.92], [5.31, 7.33, 8.92], [7.32, 5.31, 8.92], [1.03, 3.05, 8.91], [5.06, 1.0, 8.94], [3.3, 7.36, 8.94], [7.36, 3.29, 8.93], [1.0, 5.06, 8.93], [7.41, 0.95, 8.98], [0.95, 7.4, 8.98], [3.16, 3.16, 9.1], [5.2, 5.2, 9.11], [3.16, 5.2, 10.87], [5.2, 3.16, 10.87], [7.41, 7.41, 10.9], [0.95, 0.95, 10.9], [3.29, 1.0, 10.95], [5.07, 7.36, 10.95], [1.0, 3.28, 10.95], [7.36, 5.07, 10.96], [5.32, 1.03, 10.98], [3.04, 7.33, 10.98], [1.03, 5.32, 10.98], [7.33, 3.04, 10.98], [3.15, 3.15, 11.08], [5.21, 5.21, 11.08], [1.18, 7.18, 11.12], [7.18, 1.18, 11.12], [5.36, 5.36, 12.95], [3.0, 3.0, 12.95], [7.33, 1.03, 12.99], [1.03, 7.33, 12.99], [7.22, 5.21, 13.09], [1.14, 3.15, 13.09], [3.15, 1.14, 13.09], [5.21, 7.22, 13.09], [0.89, 5.19, 13.11], [7.47, 3.17, 13.11], [3.17, 7.47, 13.11], [5.19, 0.89, 13.11], [3.23, 5.13, 13.17], [5.13, 3.23, 13.17], [7.35, 7.35, 13.24], [1.01, 1.01, 13.24], [7.35, 1.01, 15.01], [1.01, 7.35, 15.01], [3.23, 3.23, 15.08], [5.13, 5.13, 15.08], [7.47, 5.19, 15.14], [0.89, 3.17, 15.14], [5.19, 7.47, 15.14], [3.17, 0.89, 15.14], [1.14, 5.21, 15.15], [7.22, 3.15, 15.15], [5.21, 1.14, 15.15], [3.15, 7.22, 15.15], [7.33, 7.33, 15.26], [1.03, 1.03, 15.26], [5.36, 3.0, 15.3], [3.0, 5.36, 15.3], [1.18, 1.18, 17.13], [7.18, 7.18, 17.13], [3.15, 5.21, 17.17], [5.21, 3.15, 17.17], [3.04, 1.03, 17.27], [5.32, 7.33, 17.27], [7.33, 5.32, 17.27], [1.03, 3.04, 17.27], [5.07, 1.01, 17.29], [3.29, 7.35, 17.29], [7.35, 3.29, 17.29], [1.01, 5.07, 17.29], [7.41, 0.95, 17.35], [0.95, 7.41, 17.35], [3.17, 3.17, 17.42], [5.19, 5.19, 17.42], [3.17, 5.19, 19.19], [5.19, 3.17, 19.19], [7.41, 7.41, 19.26], [0.95, 0.95, 19.26], [3.29, 1.01, 19.31], [5.07, 7.35, 19.31], [1.01, 3.29, 19.31], [7.35, 5.07, 19.31], [5.32, 1.03, 19.33], [3.04, 7.33, 19.33], [1.03, 5.32, 19.33], [7.33, 3.04, 19.33], [3.15, 3.15, 19.44], [5.21, 5.21, 19.44], [1.18, 7.18, 19.48], [7.18, 1.18, 19.48], [5.35, 5.35, 21.31], [3.01, 3.01, 21.3], [7.34, 1.03, 21.34], [1.04, 7.34, 21.34], [7.22, 5.2, 21.44], [1.14, 3.15, 21.47], [3.14, 1.14, 21.47], [5.2, 7.22, 21.44], [0.91, 5.18, 21.47], [7.48, 3.17, 21.48], [3.17, 7.48, 21.48], [5.18, 0.91, 21.48], [3.22, 5.12, 21.54], [5.12, 3.22, 21.53], [7.34, 7.34, 21.54], [1.03, 1.03, 21.59], [7.36, 1.04, 23.34], [1.04, 7.36, 23.34], [3.22, 3.22, 23.48], [5.12, 5.13, 23.43], [7.5, 5.18, 23.46], [0.92, 3.15, 23.54], [5.19, 7.5, 23.47], [3.15, 0.92, 23.53], [1.14, 5.23, 23.5], [7.24, 3.16, 23.52], [5.22, 1.15, 23.5], [3.16, 7.24, 23.53], [7.31, 7.31, 23.54], [1.03, 1.04, 23.69], [5.36, 3.0, 23.69], [3.0, 5.36, 23.69], [1.09, 1.11, 25.56], [7.23, 7.22, 25.38], [3.15, 5.22, 25.54], [5.22, 3.15, 25.54], [2.97, 0.98, 25.76], [5.37, 7.37, 25.69], [7.35, 5.36, 25.69], [0.99, 3.0, 25.72], [5.28, 1.07, 25.92], [3.42, 7.44, 25.49], [7.44, 3.4, 25.49], [1.05, 5.29, 25.92], [7.41, 0.87, 25.8], [0.86, 7.42, 25.8], [3.1, 3.08, 25.51], [5.2, 5.23, 25.9], [5.21, 1.22, 49.34], [3.12, 3.32, 49.29], [3.12, 3.32, 46.51], [5.21, 1.23, 46.56], [5.2, 1.23, 43.4], [3.11, 3.32, 43.4], [3.11, 3.32, 40.42], [5.2, 1.23, 40.42], [5.2, 1.23, 37.43], [3.11, 3.32, 37.43], [3.11, 3.32, 34.45], [5.2, 1.23, 34.45], [5.19, 1.24, 31.39], [3.11, 3.31, 31.31], [3.1, 3.42, 28.51], [5.22, 1.2, 28.64], [1.03, 1.22, 49.34], [7.3, 3.32, 49.29], [7.3, 3.32, 46.51], [1.03, 1.23, 46.56], [1.02, 1.23, 43.4], [7.29, 3.32, 43.4], [7.29, 3.32, 40.42], [1.02, 1.23, 40.42], [1.02, 1.23, 37.43], [7.29, 3.32, 37.43], [7.29, 3.32, 34.45], [1.02, 1.23, 34.45], [1.03, 1.24, 31.4], [7.3, 3.31, 31.3], [7.28, 3.41, 28.49], [1.01, 1.17, 28.58], [5.21, 5.4, 49.34], [3.12, 7.5, 49.29], [3.12, 7.5, 46.51], [5.21, 5.4, 46.56], [5.2, 5.41, 43.4], [3.11, 7.5, 43.4], [3.11, 7.5, 40.42], [5.2, 5.41, 40.42], [5.2, 5.41, 37.43], [3.11, 7.5, 37.43], [3.11, 7.5, 34.45], [5.2, 5.41, 34.45], [5.19, 5.41, 31.39], [3.11, 7.5, 31.3], [3.09, 7.58, 28.48], [5.19, 5.35, 28.62], [1.03, 5.4, 49.34], [7.3, 7.5, 49.29], [7.3, 7.5, 46.51], [1.03, 5.4, 46.56], [1.02, 5.41, 43.4], [7.29, 7.5, 43.4], [7.29, 7.5, 40.42], [1.02, 5.41, 40.42], [1.02, 5.41, 37.43], [7.29, 7.5, 37.43], [7.29, 7.5, 34.45], [1.02, 5.41, 34.45], [1.03, 5.41, 31.39], [7.3, 7.5, 31.34], [7.28, 7.62, 28.59], [1.05, 5.37, 28.64]], "largest_force_eV_per_A": 0.016}, "notes_on_the_results": {"warnings": ["Spin–orbit coupling may close or invert PbS's gap, so its edges may be out by a few tenths of an eV.", "The comparison with measurements had no search of the whole zone, and took every spin–orbit shift from r²SCAN, so it doesn't test how the edges of PbS are found here."]}, "run_times": ["structure search with the learned potential PET-MAD and D3 (224 atoms): 304 s on 16 vCPUs (Intel Xeon).", "r²SCAN+rVV10 potentials and edges of a bulk crystal in our DFT code, 2 runs (2 to 32 atoms): 5 to 9 s each on 16 vCPUs (AMD EPYC).", "HSE06 band edges of a bulk crystal in our DFT code (32 atoms): 17 s on 60 vCPUs (AMD EPYC).", "HSE06 band edges of a bulk crystal in our DFT code (2 atoms): 8 s on 16 vCPUs (AMD EPYC).", "r²SCAN+rVV10 relaxation of a slab in our DFT code, 3 runs (64 to 224 atoms): 27 to 694 s each on 16 vCPUs (Intel Xeon).", "r²SCAN+rVV10 single point of a slab in our DFT code (224 atoms): 340 s on 60 vCPUs (Intel Xeon).", "r²SCAN+rVV10 single point of a slab in our DFT code, 2 runs (64 to 160 atoms): 92 to 142 s each on 16 vCPUs (AMD EPYC, Intel Xeon).", "HSE06 band edges of Li₃NbO₄, at listed points and over the zone, in our DFT code (32 atoms): 26 s on 16 vCPUs (Intel Xeon).", "HSE06 band edges of PbS, at listed points and over the zone, in our DFT code (2 atoms): 9 s on 16 vCPUs (AMD EPYC).", "HSE06 band edges of PbS over the zone, without and with spin–orbit coupling, each started from r²SCAN, in our DFT code (2 atoms): 54 s on 16 vCPUs (Intel Xeon)."]}